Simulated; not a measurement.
{"series": "On bare monoclinic HfO₂(-111), MF₄ hands one F to one Hf atom, while the rest of it bonds to an O atom", "what_changes": "the central atom M", "about": "These values are gathered from the members' own records, and the series may have further members that aren't given here. A pair of members is compared in the methods that have both. The methods disagree on it if two put it in opposite orders, each by more than any stated margin, and it's otherwise too close to tell if one is within that margin. Signs are counted likewise. A percentage is null where the mean size is within the margin. Agreement between methods doesn't show that they're right.", "quantities": [{"quantity": "the barrier from the lowest earlier minimum on the surface to the saddle, in eV", "methods_and_checks": ["A model of a step in thermal atomic layer etching. Materials and reagents are varied systematically, so this pair needn't be a known or workable etch. A star marks what is bound to the surface. Each gas is the one written molecule, though some would condense or form dimers, as those of Al and Ga do strongly. Plane-wave PAW DFT on slabs in the DFT code, with no zero-point terms. A learned potential proposed the structures, r²SCAN+rVV10 converged them, and any other method is a single point on those. This sort of step hasn't been checked against measurements on surfaces. RPBE has no dispersion term, so can put a state that dispersion binds, as it does a large adsorbed molecule, far too high. The methods' agreement is therefore also counted without it. A search with twice the effort and another seed led DFT to a highest saddle or a product over 0.1 eV lower in 8 of 28 repeated cases (by up to 1.19 eV), and to another sort of outcome in 3. On bare oxides alone, it found a lower one in 4 of 7. Products in which the halogen has also taken the site of one of the surface's O weren't sought, so the series leave out the few that turned up. "], "members": [{"member": "C", "note": "O* + CF₄ → O–CF₃* + F*. C goes to a bridging O of the same Hf atom.", "r²SCAN+rVV10": 2.0, "HSE06-D3(BJ)": 2.26, "rev-vdW-DF2": 1.84, "RPBE": 1.98, "ωB97M-V": 2.27}, {"member": "Ge", "note": "O* + GeF₄ → O–GeF₃* + F*. Ge goes to a bridging O of the same Hf atom. The Ge–O bond is already made at the path's start, so its saddle is only a later part's, and an earlier one may lie higher. Its own record lists a doubt.", "r²SCAN+rVV10": 0.16, "HSE06-D3(BJ)": 0.05, "rev-vdW-DF2": 0.0, "RPBE": -0.35, "ωB97M-V": 0.09}, {"member": "S", "note": "O* + SF₄ → O–SF₃* + F*. S goes to a bridging O of the same Hf atom. A path with no barrier was found."}, {"member": "Si", "note": "O* + SiF₄ → O–SiF₃* + F*. Si goes to a bridging O of the same Hf atom. The Si–O bond is already made at the path's start, so its saddle is only a later part's, and an earlier one may lie higher. Its own record lists a doubt.", "r²SCAN+rVV10": 0.12, "HSE06-D3(BJ)": 0.11, "rev-vdW-DF2": 0.08, "RPBE": -0.02, "ωB97M-V": 0.13}, {"member": "Ti", "note": "O* + TiF₄ → O–TiF₃* + F*. Ti goes to a bridging O of the same Hf atom. The Ti–O bond is already made at the path's start, and its forming may have a barrier. Its own record lists a doubt. It counts from the gas bound at another site.", "r²SCAN+rVV10": 0.35, "HSE06-D3(BJ)": 0.27, "rev-vdW-DF2": 0.24, "RPBE": -0.06, "ωB97M-V": 0.33}], "agreement": {"margin": 0.03, "all methods but RPBE": {"on_each_member's_sign": {"agree": 3, "disagree": 0, "too_close_to_tell": 1}, "on_each_pair's_order": {"agree": 5, "disagree": 1}}, "all methods": {"on_each_member's_sign": {"agree": 1, "disagree": 2, "too_close_to_tell": 1}, "on_each_pair's_order": {"agree": 4, "disagree": 2}}, "HSE06-D3(BJ) against r²SCAN+rVV10": {"on_each_member's_sign": {"agree": 4, "disagree": 0}, "on_each_pair's_order": {"agree": 5, "disagree": 1}, "mean_difference": 0.015, "mean_absolute_difference_as_percent_of_the_mean_size": 17.5, "mean_absolute_difference_in_changes_between_members_as_percent_of_their_mean_size": 20.2}, "rev-vdW-DF2 against r²SCAN+rVV10": {"on_each_member's_sign": {"agree": 3, "disagree": 0, "too_close_to_tell": 1}, "on_each_pair's_order": {"agree": 5, "disagree": 1}, "mean_difference": -0.117, "mean_absolute_difference_as_percent_of_the_mean_size": 17.9, "mean_absolute_difference_in_changes_between_members_as_percent_of_their_mean_size": 7.0}, "ωB97M-V against r²SCAN+rVV10": {"on_each_member's_sign": {"agree": 4, "disagree": 0}, "on_each_pair's_order": {"agree": 5, "disagree": 1}, "mean_difference": 0.0475, "mean_absolute_difference_as_percent_of_the_mean_size": 14.1, "mean_absolute_difference_in_changes_between_members_as_percent_of_their_mean_size": 18.0}, "RPBE against r²SCAN+rVV10": {"on_each_member's_sign": {"agree": 1, "disagree": 2, "too_close_to_tell": 1}, "on_each_pair's_order": {"agree": 4, "disagree": 2}, "mean_difference": -0.27, "mean_absolute_difference_as_percent_of_the_mean_size": 41.1, "mean_absolute_difference_in_changes_between_members_as_percent_of_their_mean_size": 29.8}}}, {"quantity": "the largest rise on the whole way from the reactants to the products, any desorption included, in eV", "methods_and_checks": ["A model of a step in thermal atomic layer etching. Materials and reagents are varied systematically, so this pair needn't be a known or workable etch. A star marks what is bound to the surface. Each gas is the one written molecule, though some would condense or form dimers, as those of Al and Ga do strongly. Plane-wave PAW DFT on slabs in the DFT code, with no zero-point terms. A learned potential proposed the structures, r²SCAN+rVV10 converged them, and any other method is a single point on those. This sort of step hasn't been checked against measurements on surfaces. RPBE has no dispersion term, so can put a state that dispersion binds, as it does a large adsorbed molecule, far too high. The methods' agreement is therefore also counted without it. A search with twice the effort and another seed led DFT to a highest saddle or a product over 0.1 eV lower in 8 of 28 repeated cases (by up to 1.19 eV), and to another sort of outcome in 3. On bare oxides alone, it found a lower one in 4 of 7. Products in which the halogen has also taken the site of one of the surface's O weren't sought, so the series leave out the few that turned up. "], "members": [{"member": "C", "note": "O* + CF₄ → O–CF₃* + F*. C goes to a bridging O of the same Hf atom.", "r²SCAN+rVV10": 2.0, "HSE06-D3(BJ)": 2.26, "rev-vdW-DF2": 1.84, "RPBE": 2.26, "ωB97M-V": 2.27}, {"member": "Ge", "note": "O* + GeF₄ → O–GeF₃* + F*. Ge goes to a bridging O of the same Hf atom. The Ge–O bond is already made at the path's start, so its saddle is only a later part's, and an earlier one may lie higher. Its own record lists a doubt.", "r²SCAN+rVV10": 0.16, "HSE06-D3(BJ)": 0.05, "rev-vdW-DF2": 0.0, "RPBE": 0.02, "ωB97M-V": 0.09}, {"member": "S", "note": "No reliable value was found."}, {"member": "Si", "note": "O* + SiF₄ → O–SiF₃* + F*. Si goes to a bridging O of the same Hf atom. The Si–O bond is already made at the path's start, so its saddle is only a later part's, and an earlier one may lie higher. Its own record lists a doubt.", "r²SCAN+rVV10": 0.12, "HSE06-D3(BJ)": 0.11, "rev-vdW-DF2": 0.08, "RPBE": -0.02, "ωB97M-V": 0.13}, {"member": "Ti", "note": "O* + TiF₄ → O–TiF₃* + F*. Ti goes to a bridging O of the same Hf atom. The Ti–O bond is already made at the path's start, and its forming may have a barrier. Its own record lists a doubt. It counts from the gas bound at another site.", "r²SCAN+rVV10": 0.35, "HSE06-D3(BJ)": 0.27, "rev-vdW-DF2": 0.24, "RPBE": 0.07, "ωB97M-V": 0.33}], "agreement": {"margin": 0.03, "all methods but RPBE": {"on_each_member's_sign": {"agree": 3, "disagree": 0, "too_close_to_tell": 1}, "on_each_pair's_order": {"agree": 5, "disagree": 1}}, "all methods": {"on_each_member's_sign": {"agree": 2, "disagree": 0, "too_close_to_tell": 2}, "on_each_pair's_order": {"agree": 5, "disagree": 1}}, "HSE06-D3(BJ) against r²SCAN+rVV10": {"on_each_member's_sign": {"agree": 4, "disagree": 0}, "on_each_pair's_order": {"agree": 5, "disagree": 1}, "mean_difference": 0.015, "mean_absolute_difference_as_percent_of_the_mean_size": 17.5, "mean_absolute_difference_in_changes_between_members_as_percent_of_their_mean_size": 20.2}, "rev-vdW-DF2 against r²SCAN+rVV10": {"on_each_member's_sign": {"agree": 3, "disagree": 0, "too_close_to_tell": 1}, "on_each_pair's_order": {"agree": 5, "disagree": 1}, "mean_difference": -0.117, "mean_absolute_difference_as_percent_of_the_mean_size": 17.9, "mean_absolute_difference_in_changes_between_members_as_percent_of_their_mean_size": 7.0}, "ωB97M-V against r²SCAN+rVV10": {"on_each_member's_sign": {"agree": 4, "disagree": 0}, "on_each_pair's_order": {"agree": 5, "disagree": 1}, "mean_difference": 0.0475, "mean_absolute_difference_as_percent_of_the_mean_size": 14.1, "mean_absolute_difference_in_changes_between_members_as_percent_of_their_mean_size": 18.0}, "RPBE against r²SCAN+rVV10": {"on_each_member's_sign": {"agree": 2, "disagree": 0, "too_close_to_tell": 2}, "on_each_pair's_order": {"agree": 6, "disagree": 0}, "mean_difference": -0.075, "mean_absolute_difference_as_percent_of_the_mean_size": 31.2, "mean_absolute_difference_in_changes_between_members_as_percent_of_their_mean_size": 27.8}}}, {"quantity": "the saddle's energy from the gas, in eV", "methods_and_checks": ["A model of a step in thermal atomic layer etching. Materials and reagents are varied systematically, so this pair needn't be a known or workable etch. A star marks what is bound to the surface. Each gas is the one written molecule, though some would condense or form dimers, as those of Al and Ga do strongly. Plane-wave PAW DFT on slabs in the DFT code, with no zero-point terms. A learned potential proposed the structures, r²SCAN+rVV10 converged them, and any other method is a single point on those. This sort of step hasn't been checked against measurements on surfaces. RPBE has no dispersion term, so can put a state that dispersion binds, as it does a large adsorbed molecule, far too high. The methods' agreement is therefore also counted without it. A search with twice the effort and another seed led DFT to a highest saddle or a product over 0.1 eV lower in 8 of 28 repeated cases (by up to 1.19 eV), and to another sort of outcome in 3. On bare oxides alone, it found a lower one in 4 of 7. Products in which the halogen has also taken the site of one of the surface's O weren't sought, so the series leave out the few that turned up. "], "members": [{"member": "C", "note": "O* + CF₄ → O–CF₃* + F*. C goes to a bridging O of the same Hf atom.", "r²SCAN+rVV10": 1.57, "HSE06-D3(BJ)": 1.98, "rev-vdW-DF2": 1.58, "RPBE": 2.26, "ωB97M-V": 1.85}, {"member": "Ge", "note": "O* + GeF₄ → O–GeF₃* + F*. Ge goes to a bridging O of the same Hf atom. The Ge–O bond is already made at the path's start, so its saddle is only a later part's, and an earlier one may lie higher. Its own record lists a doubt.", "r²SCAN+rVV10": -2.73, "HSE06-D3(BJ)": -2.62, "rev-vdW-DF2": -2.26, "RPBE": -1.15, "ωB97M-V": -2.76}, {"member": "S", "note": "O* + SF₄ → O–SF₃* + F*. S goes to a bridging O of the same Hf atom. A path with no barrier was found."}, {"member": "Si", "note": "O* + SiF₄ → O–SiF₃* + F*. Si goes to a bridging O of the same Hf atom. The Si–O bond is already made at the path's start, so its saddle is only a later part's, and an earlier one may lie higher. Its own record lists a doubt.", "r²SCAN+rVV10": -1.95, "HSE06-D3(BJ)": -1.89, "rev-vdW-DF2": -1.53, "RPBE": -0.5, "ωB97M-V": -2.0}, {"member": "Ti", "note": "O* + TiF₄ → O–TiF₃* + F*. Ti goes to a bridging O of the same Hf atom. The Ti–O bond is already made at the path's start, and its forming may have a barrier. Its own record lists a doubt.", "r²SCAN+rVV10": -2.76, "HSE06-D3(BJ)": -2.7, "rev-vdW-DF2": -2.16, "RPBE": -0.96, "ωB97M-V": -2.74}], "agreement": {"margin": 0.03, "all methods but RPBE": {"on_each_member's_sign": {"agree": 4, "disagree": 0}, "on_each_pair's_order": {"agree": 5, "disagree": 1}}, "all methods": {"on_each_member's_sign": {"agree": 4, "disagree": 0}, "on_each_pair's_order": {"agree": 5, "disagree": 1}}, "HSE06-D3(BJ) against r²SCAN+rVV10": {"on_each_member's_sign": {"agree": 4, "disagree": 0}, "on_each_pair's_order": {"agree": 5, "disagree": 0, "too_close_to_tell": 1}, "mean_difference": 0.16, "mean_absolute_difference_as_percent_of_the_mean_size": 7.1, "mean_absolute_difference_in_changes_between_members_as_percent_of_their_mean_size": 8.0}, "rev-vdW-DF2 against r²SCAN+rVV10": {"on_each_member's_sign": {"agree": 4, "disagree": 0}, "on_each_pair's_order": {"agree": 5, "disagree": 0, "too_close_to_tell": 1}, "mean_difference": 0.375, "mean_absolute_difference_as_percent_of_the_mean_size": 16.6, "mean_absolute_difference_in_changes_between_members_as_percent_of_their_mean_size": 13.2}, "ωB97M-V against r²SCAN+rVV10": {"on_each_member's_sign": {"agree": 4, "disagree": 0}, "on_each_pair's_order": {"agree": 5, "disagree": 0, "too_close_to_tell": 1}, "mean_difference": 0.055, "mean_absolute_difference_as_percent_of_the_mean_size": 4.2, "mean_absolute_difference_in_changes_between_members_as_percent_of_their_mean_size": 7.6}, "RPBE against r²SCAN+rVV10": {"on_each_member's_sign": {"agree": 4, "disagree": 0}, "on_each_pair's_order": {"agree": 5, "disagree": 0, "too_close_to_tell": 1}, "mean_difference": 1.38, "mean_absolute_difference_as_percent_of_the_mean_size": 61.3, "mean_absolute_difference_in_changes_between_members_as_percent_of_their_mean_size": 25.1}}}, {"quantity": "the adsorption energy, in eV", "methods_and_checks": ["A model of a step in thermal atomic layer etching. Materials and reagents are varied systematically, so this pair needn't be a known or workable etch. A star marks what is bound to the surface. Each gas is the one written molecule, though some would condense or form dimers, as those of Al and Ga do strongly. Plane-wave PAW DFT on slabs in the DFT code, with no zero-point terms. A learned potential proposed the structures, r²SCAN+rVV10 converged them, and any other method is a single point on those. This sort of step hasn't been checked against measurements on surfaces. RPBE has no dispersion term, so can put a state that dispersion binds, as it does a large adsorbed molecule, far too high. The methods' agreement is therefore also counted without it. A search with twice the effort and another seed led DFT to a highest saddle or a product over 0.1 eV lower in 8 of 28 repeated cases (by up to 1.19 eV), and to another sort of outcome in 3. On bare oxides alone, it found a lower one in 4 of 7. Products in which the halogen has also taken the site of one of the surface's O weren't sought, so the series leave out the few that turned up. "], "members": [{"member": "C", "note": "O* + CF₄ → O–CF₃* + F*.", "r²SCAN+rVV10": -0.43, "HSE06-D3(BJ)": -0.28, "rev-vdW-DF2": -0.25, "RPBE": 0.28, "ωB97M-V": -0.42}, {"member": "Ge", "note": "O* + GeF₄ → O–GeF₃* + F*. The gas is bound as an adduct, by its Ge to the surface's O. Its own record lists a doubt.", "r²SCAN+rVV10": -2.9, "HSE06-D3(BJ)": -2.67, "rev-vdW-DF2": -2.25, "RPBE": -0.8, "ωB97M-V": -2.85}, {"member": "Si", "note": "O* + SiF₄ → O–SiF₃* + F*. The gas is bound as an adduct, by its Si to the surface's O. Its own record lists a doubt.", "r²SCAN+rVV10": -2.07, "HSE06-D3(BJ)": -2.0, "rev-vdW-DF2": -1.61, "RPBE": -0.49, "ωB97M-V": -2.14}, {"member": "Ti", "note": "O* + TiF₄ → O–TiF₃* + F*. The gas is bound as an adduct, by its Ti to the surface's O. Its own record lists a doubt.", "r²SCAN+rVV10": -3.11, "HSE06-D3(BJ)": -2.98, "rev-vdW-DF2": -2.4, "RPBE": -0.9, "ωB97M-V": -3.08}], "agreement": {"margin": 0.03, "all methods but RPBE": {"on_each_member's_sign": {"agree": 4, "disagree": 0}, "on_each_pair's_order": {"agree": 6, "disagree": 0}}, "all methods": {"on_each_member's_sign": {"agree": 3, "disagree": 1}, "on_each_pair's_order": {"agree": 6, "disagree": 0}}, "HSE06-D3(BJ) against r²SCAN+rVV10": {"on_each_member's_sign": {"agree": 4, "disagree": 0}, "on_each_pair's_order": {"agree": 6, "disagree": 0}, "mean_difference": 0.145, "mean_absolute_difference_as_percent_of_the_mean_size": 6.8, "mean_absolute_difference_in_changes_between_members_as_percent_of_their_mean_size": 5.6}, "rev-vdW-DF2 against r²SCAN+rVV10": {"on_each_member's_sign": {"agree": 4, "disagree": 0}, "on_each_pair's_order": {"agree": 6, "disagree": 0}, "mean_difference": 0.5, "mean_absolute_difference_as_percent_of_the_mean_size": 23.5, "mean_absolute_difference_in_changes_between_members_as_percent_of_their_mean_size": 20.1}, "ωB97M-V against r²SCAN+rVV10": {"on_each_member's_sign": {"agree": 4, "disagree": 0}, "on_each_pair's_order": {"agree": 6, "disagree": 0}, "mean_difference": 0.005, "mean_absolute_difference_as_percent_of_the_mean_size": 1.9, "mean_absolute_difference_in_changes_between_members_as_percent_of_their_mean_size": 4.3}, "RPBE against r²SCAN+rVV10": {"on_each_member's_sign": {"agree": 3, "disagree": 1}, "on_each_pair's_order": {"agree": 6, "disagree": 0}, "mean_difference": 1.65, "mean_absolute_difference_as_percent_of_the_mean_size": 77.6, "mean_absolute_difference_in_changes_between_members_as_percent_of_their_mean_size": 56.6}}}, {"quantity": "the reaction energy, in eV", "methods_and_checks": ["A model of a step in thermal atomic layer etching. Materials and reagents are varied systematically, so this pair needn't be a known or workable etch. A star marks what is bound to the surface. Each gas is the one written molecule, though some would condense or form dimers, as those of Al and Ga do strongly. Plane-wave PAW DFT on slabs in the DFT code, with no zero-point terms. A learned potential proposed the structures, r²SCAN+rVV10 converged them, and any other method is a single point on those. This sort of step hasn't been checked against measurements on surfaces. RPBE has no dispersion term, so can put a state that dispersion binds, as it does a large adsorbed molecule, far too high. The methods' agreement is therefore also counted without it. A search with twice the effort and another seed led DFT to a highest saddle or a product over 0.1 eV lower in 8 of 28 repeated cases (by up to 1.19 eV), and to another sort of outcome in 3. On bare oxides alone, it found a lower one in 4 of 7. Products in which the halogen has also taken the site of one of the surface's O weren't sought, so the series leave out the few that turned up. "], "members": [{"member": "C", "note": "O* + CF₄ → O–CF₃* + F*. It's to the lowest product that was found, and not the path's own. In that product the ligand is mainly on another metal atom than the reacting one.", "r²SCAN+rVV10": -2.68, "HSE06-D3(BJ)": -2.42, "rev-vdW-DF2": -2.33, "RPBE": -1.38, "ωB97M-V": -2.74}, {"member": "Ge", "note": "O* + GeF₄ → O–GeF₃* + F*. It's to the lowest product that was found, and not the path's own. In that product the ligand is mainly on another metal atom than the reacting one. Its own record lists a doubt.", "r²SCAN+rVV10": -3.27, "HSE06-D3(BJ)": -3.07, "rev-vdW-DF2": -2.61, "RPBE": -1.17, "ωB97M-V": -3.23}, {"member": "S", "note": "O* + SF₄ → O–SF₃* + F*. It's to the lowest product that was found, and not the path's own. In that product the ligand is mainly on another metal atom than the reacting one. Its own record lists a doubt.", "r²SCAN+rVV10": -3.08, "HSE06-D3(BJ)": -2.86, "rev-vdW-DF2": -2.61, "RPBE": -1.42, "ωB97M-V": -2.91}, {"member": "Si", "note": "O* + SiF₄ → O–SiF₃* + F*. It's to the lowest product that was found, and not the path's own. In that product the ligand is mainly on another metal atom than the reacting one. Its own record lists a doubt.", "r²SCAN+rVV10": -2.41, "HSE06-D3(BJ)": -2.27, "rev-vdW-DF2": -1.98, "RPBE": -0.89, "ωB97M-V": -2.5}, {"member": "Ti", "note": "O* + TiF₄ → O–TiF₃* + F*. It's to the lowest product that was found, and not the path's own. Its own record lists a doubt. r²SCAN+rVV10 chose that product, and in RPBE the path's own is lower.", "r²SCAN+rVV10": -3.01, "HSE06-D3(BJ)": -2.86, "rev-vdW-DF2": -2.32, "RPBE": -0.8, "ωB97M-V": -2.98}], "agreement": {"margin": 0.03, "all methods but RPBE": {"on_each_member's_sign": {"agree": 5, "disagree": 0}, "on_each_pair's_order": {"agree": 7, "disagree": 1, "too_close_to_tell": 2}}, "all methods": {"on_each_member's_sign": {"agree": 5, "disagree": 0}, "on_each_pair's_order": {"agree": 5, "disagree": 5}}, "HSE06-D3(BJ) against r²SCAN+rVV10": {"on_each_member's_sign": {"agree": 5, "disagree": 0}, "on_each_pair's_order": {"agree": 9, "disagree": 0, "too_close_to_tell": 1}, "mean_difference": 0.194, "mean_absolute_difference_as_percent_of_the_mean_size": 6.7, "mean_absolute_difference_in_changes_between_members_as_percent_of_their_mean_size": 14.6}, "rev-vdW-DF2 against r²SCAN+rVV10": {"on_each_member's_sign": {"agree": 5, "disagree": 0}, "on_each_pair's_order": {"agree": 8, "disagree": 0, "too_close_to_tell": 2}, "mean_difference": 0.52, "mean_absolute_difference_as_percent_of_the_mean_size": 18.0, "mean_absolute_difference_in_changes_between_members_as_percent_of_their_mean_size": 42.9}, "ωB97M-V against r²SCAN+rVV10": {"on_each_member's_sign": {"agree": 5, "disagree": 0}, "on_each_pair's_order": {"agree": 9, "disagree": 1}, "mean_difference": 0.018, "mean_absolute_difference_as_percent_of_the_mean_size": 2.7, "mean_absolute_difference_in_changes_between_members_as_percent_of_their_mean_size": 29.2}, "RPBE against r²SCAN+rVV10": {"on_each_member's_sign": {"agree": 5, "disagree": 0}, "on_each_pair's_order": {"agree": 6, "disagree": 4}, "mean_difference": 1.76, "mean_absolute_difference_as_percent_of_the_mean_size": 60.8, "mean_absolute_difference_in_changes_between_members_as_percent_of_their_mean_size": 113.2}}}]}